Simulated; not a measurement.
{"film": "amorphous In–W–Zn oxide (In:W:Zn = 3:1:2)", "defect": "one H in an oxygen vacancy", "series": "Single H atoms in oxygen vacancies in amorphous In–W–Zn oxide (In:W:Zn = 3:1:2), from site to site", "method": "Plane-wave PAW DFT in our DFT code, at the one k-point (¼, ¼, ¼) and at the film's own fixed lattice. r²SCAN found the structures, with the middle of a smooth cutoff at 330 eV in the searches and then at 540 eV. HSE06, DD-PBE0 and HISS are single points at those structures, at 510 eV. DD-PBE0 has 1/ε∞ = 0.254 of exact exchange, by the film's calculated ε∞, and HISS is a double range-separated hybrid. An even number of electrons was relaxed without spin, and then tested for a lower magnetic state in r²SCAN, but in the hybrids' single points only at saddles with a narrow gap, and where W has about a fifth or more of r²SCAN's highest filled level. \"HSE06, relaxed\" is no single point, but has each structure converged again in HSE06. At each charge DFT relaxed starting structures about the site, and for a full shell that stayed there a learned potential proposed more. The lowest form at the site was taken, which needn't be the lowest in the cell. Where hops were searched, it then settled, step by step, into any lower minimum that it reaches with its electrons kept, either over less than 0.2 eV or, if that minimum is no hop away, by a way no higher than its lowest hop. Values are for the settled form unless they say otherwise. No search was made for single electrons on one or two W ions, which r²SCAN may not hold. Only forms with the H on metal were searched, and a hydroxyl beside trapped electrons may lie lower, as one did by 1.1 eV in r²SCAN in a cell of amorphous SnO₂. Further electrons count as the defect's if a metal within 4.2 Å of the H has a good share of them, so their trap may be a new bond beside it. Some starts at −1 moved metals, an O or the H by 1 to 3 Å to make room for one, and how fast such a form arises is unknown. The learned potential followed up only the first round of those starts, and only where that gave a new or lower form. A hop moves an O or H by over 1.5 Å to another site, or changes what an H is bonded to. It keeps any trapped electrons at every minimum and saddle on its way, and in r²SCAN has a barrier back of at least 0.15 eV. Its barrier is r²SCAN's highest saddle over the start, with no zero-point energy or correction for images. Where it has several, those within 0.1 eV of that one were tested too, and some lower ones, as where its prefactor is large. Its rate adds the waiting time over any of them that lengthens the wait by a quarter or more in some method. An untested one may still be the slowest. A rate is along that one way, and counts no time in any minimum but the start. A hop's end may fall further. A single hop may be undone, so these aren't the activation energies of diffusion. Climbing-image nudged elastic bands (NEBs) ran towards the likeliest neighbouring minima. A saddle was sought at each hump, and any that converged was relaxed down both sides, until saddles, or NEBs with no hump, joined the two ends, or a few rounds had run. The lowest hops found are given, with each sort of end in turn. Rates are from harmonic transition-state theory with quantum modes and no thermal expansion, times Skodje and Truhlar's tunnelling factor for a parabolic barrier. A prefactor is one saddle's rate divided by exp(−barrier/kT), so it includes the zero-point energy, which the barrier leaves out. Every method's rate has r²SCAN's prefactor, in which any other mode within 15 cm⁻¹ of zero counts as 15. The modes are the whole cell's, at the lower cutoff. Structures and charges are r²SCAN's. A metal counts as bonded to O and to H within 2.65 and 2.45 Å for In, 2.55 and 2.25 Å for W and 2.5 and 2.25 Å for Zn. A bond to O is broken or made if it passes that by 0.15 Å on both sides. Coordinates are in Å from the O, the vacant site, the H or the middle of two H.", "film's_making": "The film is modelled by 6 cubic and periodic cells of 155 atoms, with no surface and no hydrogen of their own. They're fully oxidised (In at +3, W at +6, Zn at +2), so no cation dopes them, and they have no carriers. A learned potential cooled each from a melt, at 30 K/ps from 1,900 to 700 K, at no pressure. Its cations began mixed at random, and cells so small can't show whether they would separate. r²SCAN relaxed the cells to zero pressure, though a cube keeps a shear stress, mostly of 1 to 2 GPa, and aged them: it put a vacancy (neutral, and +2) or a proton at each O, or a hydride beside each metal atom, relaxed, undid that and relaxed again, and kept forms that were over 0.04 eV lower with no O–O or metal–metal bond. A wider search can still find lower ones. A sputtered or ALD film isn't made so, and its structure may differ.", "known_errors": "A random sample of defects was repeated, across some tens of amorphous oxides of In or Sn with various other cations. At the same structures, 55 r²SCAN barriers differed in VASP by 0.04 eV (root mean square; 5% of their mean). Against the RPA at the same structures, 227 barriers differed by 14% of their mean in r²SCAN, 8% in HSE06, 7% in DD-PBE0 and 18% in HISS (root mean squares). On average r²SCAN's were 7% lower, and HISS's 7% higher. The following tests are of the same methods in amorphous In–Ga–Zn oxides, and not in this film. At 34 sites r²SCAN's search was repeated with twice the effort and another seed. Of their 50 lowest barriers, 37 stayed within 0.05 eV. The rest moved by a median of 24%, and three several-fold, mostly as the defect began in another form. At the full cutoff and with opposite finite differences, 12 hops' r²SCAN prefactors moved by 0.08 of a decade (root mean square; 20%), but the harmonic approximation itself wasn't tested. Converged again in cells eight times as large, in r²SCAN at the lower cutoff, 61 barriers moved by 0.10 eV (root mean square; 12% of their mean), and most where the defect rearranges the film widely. Nine more had saddles whose filled level lay over r²SCAN's conduction edge or within 0.3 eV of it, and at least four of those ionised. Even with their electrons kept at the defect, the nine fell by 25% on average (17% in HSE06 at those structures), and two by over 75%.", "lab_check": "Nothing that this method gives for defects in this film has been checked against measurements. Against six measured amorphous oxides with Sn or Mg, HSE06's gaps were on average 31% too narrow, and HISS's and DD-PBE0's 12 and 15% off (root mean squares). What follows is of the same method in oxides of In, Ga and Zn alone. We found no measured barrier or rate that is known to be this defect's, so these values are unchecked. Models of films' anneals and transistors' drift that were built on like calculations have missed their tests against measurements.", "cell": {"atoms": "In30 W10 Zn20 O95", "side_Å": 12.61, "film's_density_g/cm³": 6.67}, "site": "cell 3, site 70 (In2W), an O that was chosen at random, apart from its cell's others", "charges": [{"charge": "+1", "start": {"vacant_O_site_in_the_perfect_film,_which_isn't_the_chosen_one": {"its_metals_(and_how_many_O_each_has)": "W at 1.83 Å (6 O), In at 2.12 Å (6 O)", "Bader_charge_e": -1.11, "electron's_potential_energy_over_the_mean_at_O_eV": -0.15}, "hydrogen_is": "H on metal", "hydrogen": [{"nearest_O_Å": 2.383, "its_metals": "W at 1.93 Å (5 O), In at 1.96 Å (5 O)", "Bader_charge_e": -0.45}]}, "search": "118 relaxations at neighbouring places, 56 NEBs and 67 saddles", "hops": [{"hop": "from H on metal to a hydroxyl", "saddles_on_the_way": 1, "H_moves_Å": [1.46], "film's_change": {"furthest_move": "O by 0.34 Å"}, "saddle": {"its_unstable_mode_moves_most": "H", "hydrogen": [{"nearest_O_Å": 1.385, "next_O_Å": 2.89, "between_those_O_Å": 3.77, "nearest_O's_metals": "W at 2.08 Å (5 O), In at 2.20 Å (6 O), In at 2.29 Å (6 O)", "its_metals": "In at 2.01 Å (5 O)", "Bader_charge_e": 0.06}], "atoms_within_3.5_Å_of_the_moving_H_xyz": "H 0.00 0.00 0.00; O -0.46 -1.01 -0.83; In 0.62 1.03 1.62; O -1.72 1.04 2.07; O 2.67 -1.04 -0.63; W -2.01 -2.16 -0.06; In 1.27 -2.51 -0.90; W -0.21 2.85 -0.91; O -2.88 -0.61 -0.56; O 1.56 2.39 -1.00; In -1.64 -0.32 -2.55; O -1.78 -1.89 1.65; O -0.56 1.87 -2.49; Zn -3.01 1.07 0.51; In 3.15 0.94 -0.60; O -2.05 2.64 -0.43; O 0.00 3.21 1.06; O 0.69 -0.28 3.35", "imaginary_wavenumber_cm⁻¹": 1189}, "end": {"hydrogen_is": "a hydroxyl", "hydrogen": [{"nearest_O_Å": 0.994, "next_O_Å": 2.66, "between_those_O_Å": 2.48, "nearest_O's_metals": "W at 2.18 Å (6 O), In at 2.26 Å (6 O), In at 2.29 Å (6 O)", "Bader_charge_e": 0.52}], "trapped_electrons": {"of_the_highest_filled_level": "In with 5 O has 20% (and gains 0.75 e), W with 5 O has 11% (and gains 0.27 e)", "closest_of_those_metals": "In–W at 3.08 Å, against 3.30 in the perfect film"}}, "end_over_the_start_eV": {"r²SCAN": 0.44, "HSE06": 0.47, "DD-PBE0": 0.49, "HISS": 0.71, "HSE06, relaxed": 0.46}, "barrier_eV": {"r²SCAN": 0.9, "HSE06": 0.97, "DD-PBE0": 0.98, "HISS": 1.23, "HSE06, relaxed": 0.96}, "barrier's_range_across_methods": {"eV": 0.33, "percent_of_their_mean": 33}, "repeats": [{"method": "Exact exchange with RPA correlation in our DFT code, on r²SCAN's orbitals, with a screening cutoff of 200 eV and at the same k-point and structures. The program warns of so coarse a mesh, but in one InGaZnO₄ cell a 2×2×2 one moved a level and two barriers by under 0.01 eV (about 1% of a barrier).", "barrier_eV": 1.09}], "zero-point_change_eV": -0.11, "rates": {"100 °C": {"prefactor_THz": 880.0, "log10_of_the_rate_per_second": {"r²SCAN": 2.8, "HSE06": 1.9, "DD-PBE0": 1.7, "HISS": -1.6, "HSE06, relaxed": 2.0}, "range_in_decades": 4.5, "H's_rate_over_D's": 3.8}, "250 °C": {"prefactor_THz": 280.0, "log10_of_the_rate_per_second": {"r²SCAN": 5.8, "HSE06": 5.1, "DD-PBE0": 5.0, "HISS": 2.6, "HSE06, relaxed": 5.2}, "range_in_decades": 3.2, "H's_rate_over_D's": 2.2}, "400 °C": {"prefactor_THz": 180.0, "log10_of_the_rate_per_second": {"r²SCAN": 7.5, "HSE06": 7.0, "DD-PBE0": 6.9, "HISS": 5.1, "HSE06, relaxed": 7.1}, "range_in_decades": 2.5, "H's_rate_over_D's": 1.8}}}, {"hop": "H moves among the metals", "saddles_on_the_way": 1, "H_moves_Å": [2.4], "film's_change": {"furthest_move": "O by 1.15 Å", "move_over_0.5_Å": "5 O and 1 In", "bonds_broken": "2 In–O and 1 Zn–O", "bonds_made": "2 In–O and 2 Zn–O"}, "saddle": {"its_unstable_mode_moves_most": "H", "hydrogen": [{"nearest_O_Å": 2.267, "its_metals": "In at 2.02 Å (5 O), W at 2.09 Å (5 O), In at 2.09 Å (5 O)", "Bader_charge_e": -0.47}], "atoms_within_3.5_Å_of_the_moving_H_xyz": "H 0.00 0.00 0.00; In -1.37 -1.42 -0.41; W -0.02 1.80 1.06; In 0.85 0.35 -1.88; O -0.17 2.12 -0.80; O 1.70 1.18 1.12; O -1.50 1.02 1.56; O -0.16 -2.26 1.21; O -0.24 -1.49 -2.27; O -2.63 0.12 -1.02; O 2.12 -1.45 -1.34; O -2.53 -1.74 1.52; In -2.11 1.84 -2.02", "imaginary_wavenumber_cm⁻¹": 140}, "end": {"hydrogen_is": "H on metal", "hydrogen": [{"nearest_O_Å": 2.463, "its_metals": "In at 1.82 Å (5 O), In at 1.89 Å (5 O)", "Bader_charge_e": -0.42}]}, "end_over_the_start_eV": {"r²SCAN": 0.73, "HSE06": 0.71, "DD-PBE0": 0.71, "HISS": 0.67, "HSE06, relaxed": 0.73}, "barrier_eV": {"r²SCAN": 0.92, "HSE06": 0.97, "DD-PBE0": 0.97, "HISS": 1.03, "HSE06, relaxed": 0.98}, "barrier's_range_across_methods": {"eV": 0.11, "percent_of_their_mean": 11}, "zero-point_change_eV": 0.0, "rates": {"100 °C": {"prefactor_THz": 0.35, "log10_of_the_rate_per_second": {"r²SCAN": -0.9, "HSE06": -1.5, "DD-PBE0": -1.6, "HISS": -2.3, "HSE06, relaxed": -1.7}, "range_in_decades": 1.4, "H's_rate_over_D's": 1.2}, "250 °C": {"prefactor_THz": 0.34, "log10_of_the_rate_per_second": {"r²SCAN": 2.6, "HSE06": 2.2, "DD-PBE0": 2.2, "HISS": 1.6, "HSE06, relaxed": 2.1}, "range_in_decades": 1.0, "H's_rate_over_D's": 1.1}, "400 °C": {"prefactor_THz": 0.33, "log10_of_the_rate_per_second": {"r²SCAN": 4.6, "HSE06": 4.3, "DD-PBE0": 4.2, "HISS": 3.8, "HSE06, relaxed": 4.2}, "range_in_decades": 0.8, "H's_rate_over_D's": 1.1}}}, {"hop": "from H on metal to a hydroxyl", "saddles_on_the_way": 1, "H_moves_Å": [1.97], "film's_change": {"furthest_move": "O by 0.80 Å", "move_over_0.5_Å": "1 O and 1 In", "bonds_broken": "1 In–O", "bonds_made": "2 In–O and 1 Zn–O"}, "saddle": {"its_unstable_mode_moves_most": "H", "hydrogen": [{"nearest_O_Å": 1.422, "next_O_Å": 2.55, "between_those_O_Å": 2.99, "nearest_O's_metals": "In at 2.08 Å (6 O), In at 2.11 Å (6 O), In at 2.27 Å (5 O)", "its_metals": "In at 1.93 Å (5 O)", "Bader_charge_e": 0.04}], "atoms_within_3.5_Å_of_the_moving_H_xyz": "H 0.00 0.00 0.00; O 1.01 -0.64 -0.78; In -0.61 1.26 1.34; In 1.88 1.24 -0.99; O -1.90 -0.98 -1.39; O 1.60 1.75 1.21; In -0.10 -2.35 -1.31; O 0.57 -2.71 0.74; Zn 0.15 -1.73 2.38; O 0.22 2.59 -1.41; O -0.59 -0.12 3.04; In 2.53 -1.74 0.49", "imaginary_wavenumber_cm⁻¹": 1135}, "end": {"hydrogen_is": "a hydroxyl", "hydrogen": [{"nearest_O_Å": 0.973, "next_O_Å": 1.86, "between_those_O_Å": 2.6, "nearest_O's_metals": "In at 2.07 Å (6 O), In at 2.14 Å (6 O)", "Bader_charge_e": 0.6}], "trapped_electrons": {"of_the_highest_filled_level": "W with 5 O has 20% (and gains 0.43 e), In with 5 O has 19% (and gains 0.59 e)", "closest_of_those_metals": "W–In at 3.00 Å, against 3.30 in the perfect film"}}, "end_over_the_start_eV": {"r²SCAN": 0.19, "HSE06": 0.15, "DD-PBE0": 0.16, "HISS": 0.3, "HSE06, relaxed": 0.11}, "barrier_eV": {"r²SCAN": 1.13, "HSE06": 1.21, "DD-PBE0": 1.23, "HISS": 1.49, "HSE06, relaxed": 1.21}, "barrier's_range_across_methods": {"eV": 0.36, "percent_of_their_mean": 28}, "zero-point_change_eV": -0.1, "rates": {"100 °C": {"prefactor_THz": 430.0, "log10_of_the_rate_per_second": {"r²SCAN": -0.7, "HSE06": -1.8, "DD-PBE0": -2.0, "HISS": -5.5, "HSE06, relaxed": -1.8}, "range_in_decades": 4.8, "H's_rate_over_D's": 3.4}, "250 °C": {"prefactor_THz": 160.0, "log10_of_the_rate_per_second": {"r²SCAN": 3.3, "HSE06": 2.5, "DD-PBE0": 2.3, "HISS": -0.2, "HSE06, relaxed": 2.5}, "range_in_decades": 3.4, "H's_rate_over_D's": 2.1}, "400 °C": {"prefactor_THz": 100.0, "log10_of_the_rate_per_second": {"r²SCAN": 5.5, "HSE06": 4.9, "DD-PBE0": 4.8, "HISS": 2.9, "HSE06, relaxed": 4.9}, "range_in_decades": 2.7, "H's_rate_over_D's": 1.8}}}]}], "note_on_the_runs": "A run of rough relaxations has up to four, with the time of all and the steps of the longest.", "run_times": ["rough r²SCAN relaxations of a search, in our DFT code, 43 runs (155 atoms): 452 to 2,881 s each on 4 vCPUs (AMD EPYC, Intel Xeon).", "rough r²SCAN bands, with their saddles and descents, in our DFT code, 56 runs (155 atoms): 191 to 9,568 s each on 4 vCPUs (AMD EPYC, Intel Xeon).", "r²SCAN saddle search and single point, in our DFT code, 3 runs (155 atoms): 263 to 535 s each on 8 vCPUs (AMD EPYC, Intel Xeon).", "single points in HSE06, DD-PBE0, HISS, with the search for lower states, in our DFT code, 6 runs (155 atoms): 46 to 191 s each on one H100.", "HSE06 saddle search and single point, in our DFT code, 3 runs (155 atoms): 34 to 44 s each on one H100.", "r²SCAN relaxation and single point, in our DFT code, 3 runs (155 atoms): 218 to 1,708 s each on 8 vCPUs (AMD EPYC, Intel Xeon).", "HSE06 relaxation and single point, in our DFT code, 3 runs (155 atoms): 25 to 31 s each on one H100.", "the whole cell's rough r²SCAN force constants, by finite differences, in our DFT code, 4 runs (155 atoms): 155 to 206 s each on one H100.", "single point with r²SCAN, then the RPA, in our DFT code, 2 runs (155 atoms): 85 to 99 s each on one H100."]}